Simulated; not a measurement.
{"formula": "Hf2WO4(PO4)2", "space_group": "Pbcn", "property": "band gap", "method": {"name": "HSE06, without phonons or spin–orbit coupling, but for the values that name the coupling", "program": "dft"}, "notes": ["The change that spin–orbit coupling makes to the gap is from HSE06 made self-consistent with it.", "Coordinates of k are in the reciprocal axes of the conventional cell."], "structure": {"cell": {"a": 12.321, "b": 9.174, "c": 9.354}, "sites": [["Hf", "8d", 0.1306, 0.226, 0.0484], ["W", "4c", 0, 0.5388, 0.25], ["P", "8d", 0.1436, 0.1169, 0.395], ["O", "8d", 0.0275, 0.17, 0.4165], ["O", "8d", 0.0706, 0.3492, 0.8732], ["O", "8d", 0.0943, 0.426, 0.1595], ["O", "8d", 0.152, 0.0458, 0.9291], ["O", "8d", 0.1772, 0.1414, 0.2387], ["O", "8d", 0.2192, 0.2012, 0.495]], "relaxed_in": "r²SCAN", "starting_structure": "a guess, made by putting other elements into another crystal's structure, and relaxing or resizing it with learned potentials"}, "values": {"band_gap_eV": 5.45, "gap_type": "direct", "valence_top_at": "Γ", "conduction_bottom_at": "Γ", "least_direct_gap_eV": 5.45, "band_gap_with_spin_orbit_eV": 5.43, "least_direct_gap_with_spin_orbit_eV": 5.43}, "ground_state": {"method": "r²SCAN", "program": "dft", "energy_above_hull_meV_per_atom": 0, "band_gap_eV": 4.33, "band_gap_with_spin_orbit_eV": 4.31, "magnetic_order": "none"}, "notes_on_the_results": {"notes": ["The conduction bands are as low at a point near k = (0, 0.33, 0), to within 0.01 eV."], "on_the_method": {"known_error": "In our tests on 35 oxides of early transition metals to which it gave over 4 eV, HSE06's gap was always wider than the measured one, mostly an edge of absorption, by 1.0 eV on average."}}, "run_times": {"this_property": ["HSE06 single point with band energies, 2 runs (68 atoms, 4 k-points): 18 s (bands at 1 k-point) and 31 s (bands at 6 k-points) on 32 vCPUs (AMD EPYC).", "HSE06+SOC single point with band energies (68 atoms, 4 k-points, bands at 1 k-point): 3.8 min on 32 vCPUs (Intel Xeon).", "Together these used 2.5 vCPU-hours."]}}